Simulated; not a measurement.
{"material": "F-43m AlP(110) on I-43d Th₃Sb₄(110)", "family": "junctions of semiconductors and insulators", "design": {"substrate": "Th3Sb4", "film": "AlP", "fit": 1}, "method": "One abrupt interface between two stoichiometric slabs in vacuum, at 0 K, with the film strained to the substrate. Indices are on the axes of each space group's standard setting. Each crystal was relaxed beforehand in r²SCAN+rVV10 in VASP. The learned potential PET-MAD ranked its faces and endings, and with D3 chose the arrangement, and but for magnetic metals and some other magnets set the film's thinning and inner displacements and each slab's far face, which DFT holds as they are. r²SCAN+rVV10 in our DFT code (PAW, 480 eV, dipole correction) relaxed up to 6 Å on each side of the interface, and the same atoms of each slab alone, for up to three pairs of endings. The values are those of the pair with the highest work of separation less the cost of its two cuts, which is the potential's less what the bare slabs gain in DFT. Band edges are those of the unstrained bulk crystals in HSE06, plus any spin–orbit shift from r²SCAN in VASP, lined up by the atoms' potentials in each slab's middle, and followed to the interface along any field there.", "check_against_measurements": {"summary": "The valence offsets were compared with published measurements on 103 pairs, whatever face was measured, and the conduction offsets on 40, many of them derived from measured gaps. They were 0.91 and 0.93 eV off (root mean square). Half of the valence offsets were within 0.38 eV, but 19 missed by over 1 eV, and the worst by 3.9 eV. Sorted afterwards, those with a face that is said to be made neutral by a partly filled plane, or with a warning of a field, did no better than predicting no change, and those with a gap of over 6 eV were about 1.2 eV off. The work and the dipole are unchecked. About a fifth of the library was added after this comparison: most of its magnets, ordered alloys and semimetals, every crystal of over 24 atoms, and those with Pr, Nd or a noble gas.", "properties": {"valence offset": {"bar": "missed, with a mean error in a change of 0.92 eV, against a bar of 0.35 and 1.76 for predicting no change", "least_change_taken_as_resolved": "0.95 eV"}, "conduction offset": {"bar": "missed, with a mean error in a change of 0.70 eV, against a bar of 0.35 and 1.42 for predicting no change", "least_change_taken_as_resolved": "0.95 eV"}}}, "known_limit": "Our DFT code often warns that a k-mesh, which is shifted off Γ, lacks the crystal's symmetry. For 107 bulk crystals with that warning, the HSE06 gaps were within 0.1 eV of VASP's. Its effect on the slabs is untested.", "warnings": ["Nothing tests how far the two crystals would react in time, or whether this interface could be grown. Other faces, endings or oxygen contents can give very different values."], "caution": "Some of these results are doubtful; see the notes after them.", "substrate": {"formula": "Th3Sb4", "space_group": "I-43d", "lattice_lengths_A": [9.432, 9.432, 9.432], "face": "(110)", "cells_in_the_ending": 1, "outer_planes_before_relaxing": "Sb, ThSb at 0.9 Å, Th at 1.7 Å, ThSb at 2.4 Å (the cut goes through a plane of Sb₂, and leaves it partly filled, with Sb)", "on_the_relaxed_bare_face": "each element's outermost atom lies at a depth of 0.0 Å for Sb and 1.0 Å for Th", "hse06_gap_eV": 0.14, "r2scan_rvv10_gap_without_spin_orbit_coupling_eV": 0.24, "spin_orbit_coupling_included": true, "bare_ionisation_energy_eV": 4.6, "bare_electron_affinity_eV": 4.47}, "film": {"formula": "AlP", "space_group": "F-43m", "lattice_lengths_A": [5.464, 5.464, 5.464], "face": "(110)", "cells_in_the_ending": 1, "outer_planes_before_relaxing": "AlP, AlP at 1.9 Å", "on_the_relaxed_bare_face": "each element's outermost atom lies at a depth of 0.0 Å for P and 0.6 Å for Al", "note": "The lattice lengths are the unstrained crystal's, and the bare levels the strained film's.", "hse06_gap_eV": 2.27, "r2scan_rvv10_gap_without_spin_orbit_coupling_eV": 1.86, "spin_orbit_coupling_included": false, "bare_ionisation_energy_eV": 6.26, "bare_electron_affinity_eV": 4.0}, "fit": "6 cells of AlP(110) on 2 of Th₃Sb₄(110), with [1-1-1] along [001], in 125.8 Å² and 218 atoms; the film is strained by −0.3% and −0.3% in the plane and +0.3% along its normal", "values": {"valence_offset_eV": -1.31, "conduction_offset_eV": 0.82, "work_of_separation_J_per_m2": 0.98, "shortest_distance_across_A": 2.57, "interface_dipole_eV": 0.35, "alignment": "straddling (type I), with the lower conduction edge in Th₃Sb₄ and the higher valence edge in Th₃Sb₄"}, "standard_errors": {}, "definitions": {"valence_offset_eV": "The film's valence edge less the substrate's.", "conduction_offset_eV": "The film's conduction edge less the substrate's.", "work_of_separation_J_per_m2": "The energy to part the interface into two relaxed slabs, with the film still strained.", "shortest_distance_across_A": "The shortest distance between an atom of the substrate and one of the film.", "interface_dipole_eV": "How far joining raises the film's levels against the substrate's, from where a common vacuum level puts them."}, "search": ["the learned potential PET-MAD, with D3's dispersion, relaxed 32 placings, and has a work of separation of 0.99 J/m² for this one", "Th₃Sb₄ ends, before relaxing and in one cell of its face, in Sb, ThSb at 0.9 Å, Th at 1.7 Å, ThSb at 2.4 Å (the cut goes through a plane of Sb₂, and leaves it partly filled, with Sb)", "AlP ends, before relaxing and in one cell of its face, in AlP, AlP at 1.9 Å"], "other_endings": [], "bonding": "shortest distance across 2.57 Å (P–Sb, the film's atom first); contacts within 1.17 times their covalent radii and 0.7 Å of both atoms' shortest: P–Sb 0.8 per nm² at 2.57 Å, Al–Sb 4.0 per nm² at 2.68–2.93 Å, P–Th 4.8 per nm² at 2.91–3.27 Å, Al–Th 1.6 per nm² at 3.09–3.23 Å", "structure": {"cell_A": [[5.446, 7.701, 0.0], [-10.891, 7.701, 0.0], [0.0, 0.0, 56.0]], "symbols": "Sb Th Sb Th Sb Th Sb Sb Th Sb Th Sb Th Sb Sb Th Sb Th Sb Th Sb Sb Th Sb Th Sb Th Sb Sb Th Sb Th Sb Th Sb Sb Th Sb Th Sb Th Sb Sb Th Sb Th Sb Th Sb Sb Th Sb Th Sb Th Sb Sb Th Sb Th Sb Th Sb Sb Th Sb Th Sb Th Sb Sb Th Sb Th Sb Th Sb Sb Th Sb Th Sb Th Sb Sb Th Sb Th Sb Th Sb Sb Th Sb Th Sb Th Sb Al P Al P Al P Al P Al P Al P Al P Al P Al P Al P Al P Al P Al P Al P Al P Al P Al P Al P Al P Al P Al P Al P Al P Al P Al P Al P Al P Al P Al P Al P Al P Al P Al P Al P Al P Al P Al P Al P Al P Al P Al P Al P Al P Al P Al P Al P Al P Al P Al P Al P Al P Al P Al P Al P Al P Al P Al P Al P Al P Al P", "substrate_atoms": 98, "positions_from_the_learned_potential_A": [[-9.13, 7.89, 6.87], [1.97, 7.52, 7.91], [-4.89, 10.37, 7.75], [-2.17, 5.68, 8.67], [2.9, 4.56, 8.85], [0.72, 2.25, 9.17], [-8.09, 7.71, 10.28], [-4.01, 7.75, 10.24], [-6.14, 10.2, 10.91], [-0.88, 4.38, 11.23], [2.07, 5.74, 11.77], [1.8, 2.54, 12.41], [-2.04, 7.22, 12.64], [-5.01, 8.4, 13.48], [-6.37, 12.25, 13.48], [-0.68, 3.37, 14.31], [0.43, 6.39, 14.54], [-7.49, 9.63, 15.14], [0.43, 0.62, 15.74], [3.4, 6.26, 15.98], [-5.39, 11.55, 16.81], [1.42, 3.85, 16.81], [-0.68, 6.26, 17.64], [-6.37, 8.32, 17.88], [-0.68, 1.93, 18.48], [-6.37, 14.09, 19.08], [-7.49, 11.07, 19.31], [0.43, 4.55, 20.14], [-9.1, 8.4, 20.14], [2.04, 7.22, 20.98], [-5.01, 10.24, 21.21], [-2.04, 5.78, 21.81], [3.16, 4.47, 22.41], [0.68, 2.41, 22.65], [-8.11, 7.7, 23.48], [-4.03, 7.7, 23.48], [-6.13, 10.11, 24.31], [-0.97, 4.44, 24.47], [1.99, 5.76, 25.09], [-9.08, 10.22, 25.79], [-2.03, 7.11, 26.02], [-4.9, 8.47, 26.75], [-6.43, 12.27, 26.7], [-0.76, 3.39, 27.44], [0.51, 6.29, 27.96], [-7.35, 9.59, 28.46], [0.53, 0.84, 28.99], [3.64, 6.22, 29.19], [-5.17, 11.5, 29.97], [-0.96, 7.89, 6.87], [-6.19, 7.52, 7.91], [-2.17, 2.66, 7.75], [-4.89, 13.38, 8.67], [-5.27, 4.56, 8.85], [-2.01, 9.95, 9.17], [0.07, 7.71, 10.28], [4.16, 7.75, 10.24], [-3.42, 2.5, 10.91], [-3.61, 12.08, 11.23], [-6.1, 5.74, 11.77], [-0.93, 10.24, 12.41], [-4.76, 14.92, 12.64], [3.16, 8.4, 13.48], [-3.65, 4.55, 13.48], [-3.4, 11.07, 14.31], [-7.73, 6.39, 14.54], [0.68, 9.63, 15.14], [-2.29, 8.32, 15.74], [-4.76, 6.26, 15.98], [-2.67, 3.85, 16.81], [-1.3, 11.55, 16.81], [-3.4, 13.96, 17.64], [1.8, 8.32, 17.88], [-3.4, 9.63, 18.48], [-3.65, 6.39, 19.08], [0.68, 11.07, 19.31], [-2.29, 12.25, 20.14], [-0.93, 8.4, 20.14], [-6.13, 7.22, 20.98], [-2.29, 2.54, 21.21], [-4.76, 13.48, 21.81], [-5.01, 4.47, 22.41], [-2.04, 10.11, 22.65], [0.06, 7.7, 23.48], [4.14, 7.7, 23.48], [2.04, 10.11, 24.31], [-3.65, 12.19, 24.44], [-6.09, 5.76, 25.21], [-0.93, 10.15, 25.85], [-10.19, 7.23, 25.94], [3.11, 8.38, 26.74], [-3.75, 4.65, 27.22], [-3.49, 11.21, 27.4], [-7.76, 6.39, 27.89], [0.6, 9.55, 28.52], [-1.72, 7.53, 29.51], [-4.97, 6.91, 29.48], [-2.07, 1.94, 30.04], [-1.35, 2.36, 48.52], [2.65, 8.38, 49.13], [3.05, 7.24, 47.1], [-1.94, 4.02, 47.01], [-1.48, 2.73, 45.07], [2.61, 8.5, 45.11], [3.05, 7.24, 43.16], [-1.94, 4.03, 43.16], [-1.49, 2.75, 41.22], [2.6, 8.52, 41.22], [3.05, 7.24, 39.28], [-1.94, 4.03, 39.28], [-1.49, 2.75, 37.34], [2.6, 8.52, 37.34], [3.05, 7.23, 35.47], [-1.92, 4.08, 35.46], [-1.42, 2.8, 33.58], [2.49, 8.72, 33.72], [3.12, 7.41, 32.0], [-1.91, 4.01, 31.64], [-6.79, 6.21, 48.52], [-2.8, 12.23, 49.13], [-2.4, 11.09, 47.1], [-7.38, 7.87, 47.01], [-6.92, 6.58, 45.07], [-2.84, 12.35, 45.11], [-2.39, 11.09, 43.16], [-7.38, 7.88, 43.16], [-6.93, 6.6, 41.22], [-2.85, 12.37, 41.22], [-2.39, 11.09, 39.28], [-7.38, 7.88, 39.28], [-6.93, 6.6, 37.34], [-2.85, 12.37, 37.34], [-2.42, 11.1, 35.4], [-7.39, 7.83, 35.36], [-6.92, 6.58, 33.38], [-2.87, 12.34, 33.39], [-2.62, 10.89, 31.5], [-7.24, 7.86, 31.33], [2.28, 3.64, 48.52], [0.83, 1.96, 49.13], [-9.66, 8.52, 47.1], [1.69, 5.31, 47.01], [2.15, 4.02, 45.07], [0.79, 2.08, 45.11], [-9.66, 8.52, 43.16], [1.69, 5.31, 43.16], [2.14, 4.03, 41.22], [0.78, 2.1, 41.22], [-9.66, 8.52, 39.28], [1.69, 5.31, 39.28], [2.14, 4.03, 37.34], [0.78, 2.1, 37.34], [-9.64, 8.56, 35.38], [1.72, 5.29, 35.38], [2.16, 4.11, 33.37], [0.84, 2.13, 33.36], [-9.57, 8.31, 31.57], [1.8, 5.49, 31.41], [-3.16, 7.49, 48.52], [-4.61, 5.81, 49.13], [-4.21, 4.67, 47.1], [-3.75, 9.16, 47.01], [-3.29, 7.87, 45.07], [-4.65, 5.93, 45.11], [-4.21, 4.67, 43.16], [-3.75, 9.16, 43.16], [-3.3, 7.88, 41.22], [-4.66, 5.95, 41.22], [-4.21, 4.67, 39.28], [-3.75, 9.16, 39.28], [-3.3, 7.88, 37.34], [-4.66, 5.95, 37.34], [-4.23, 4.64, 35.43], [-3.76, 9.15, 35.4], [-3.26, 7.75, 33.56], [-4.67, 5.87, 33.47], [-4.22, 4.59, 31.5], [-3.67, 8.78, 31.52], [-4.98, 12.63, 48.52], [-6.43, 10.94, 49.13], [-6.03, 9.81, 47.1], [-5.57, 14.29, 47.01], [-5.11, 13.0, 45.07], [-6.47, 11.06, 45.11], [-6.02, 9.81, 43.16], [-5.57, 14.3, 43.16], [-5.12, 13.02, 41.22], [-6.48, 11.09, 41.22], [-6.02, 9.81, 39.28], [-5.57, 14.3, 39.28], [-5.12, 13.02, 37.34], [-6.48, 11.09, 37.34], [-6.04, 9.76, 35.46], [-5.56, 14.33, 35.42], [-5.14, 12.97, 33.55], [-6.5, 11.06, 33.58], [-5.85, 9.7, 31.8], [-5.65, 14.23, 31.67], [0.47, 8.78, 48.52], [-0.98, 7.09, 49.13], [-0.58, 5.96, 47.1], [-0.12, 10.44, 47.01], [0.34, 9.15, 45.07], [-1.02, 7.21, 45.11], [-0.58, 5.96, 43.16], [-0.12, 10.44, 43.16], [0.33, 9.16, 41.22], [-1.03, 7.24, 41.22], [-0.58, 5.96, 39.28], [-0.12, 10.44, 39.28], [0.33, 9.16, 37.34], [-1.03, 7.24, 37.34], [-0.53, 5.97, 35.44], [-0.17, 10.44, 35.39], [0.2, 9.25, 33.37], [-0.98, 7.19, 33.47], [-0.54, 5.99, 31.47], [-0.22, 10.41, 31.29]], "relaxed_positions_A": [[-9.13, 7.89, 6.87], [1.97, 7.52, 7.91], [-4.89, 10.37, 7.75], [-2.17, 5.68, 8.67], [2.9, 4.56, 8.85], [0.72, 2.25, 9.17], [-8.09, 7.71, 10.28], [-4.01, 7.75, 10.24], [-6.14, 10.2, 10.91], [-0.88, 4.38, 11.23], [2.07, 5.74, 11.77], [1.8, 2.54, 12.41], [-2.04, 7.22, 12.64], [-5.01, 8.4, 13.48], [-6.37, 12.25, 13.48], [-0.68, 3.37, 14.31], [0.43, 6.39, 14.54], [-7.49, 9.63, 15.14], [0.43, 0.62, 15.74], [3.4, 6.26, 15.98], [-5.39, 11.55, 16.81], [1.42, 3.85, 16.81], [-0.68, 6.26, 17.64], [-6.37, 8.32, 17.88], [-0.68, 1.93, 18.48], [-6.37, 14.09, 19.08], [-7.49, 11.07, 19.31], [0.43, 4.55, 20.14], [-9.1, 8.4, 20.14], [2.04, 7.22, 20.98], [-5.01, 10.24, 21.21], [-2.04, 5.78, 21.81], [3.16, 4.47, 22.41], [0.68, 2.41, 22.65], [-8.11, 7.7, 23.48], [-4.03, 7.7, 23.48], [-6.13, 10.11, 24.31], [-0.96, 4.46, 24.49], [2.03, 5.78, 25.11], [-9.08, 10.27, 25.75], [-2.02, 7.11, 26.05], [-4.96, 8.42, 26.77], [-6.39, 12.27, 26.74], [-0.79, 3.4, 27.48], [0.53, 6.27, 27.93], [-7.43, 9.56, 28.44], [0.52, 0.9, 28.9], [3.54, 6.35, 29.18], [-5.32, 11.66, 29.95], [-0.96, 7.89, 6.87], [-6.19, 7.52, 7.91], [-2.17, 2.66, 7.75], [-4.89, 13.38, 8.67], [-5.27, 4.56, 8.85], [-2.01, 9.95, 9.17], [0.07, 7.71, 10.28], [4.16, 7.75, 10.24], [-3.42, 2.5, 10.91], [-3.61, 12.08, 11.23], [-6.1, 5.74, 11.77], [-0.93, 10.24, 12.41], [-4.76, 14.92, 12.64], [3.16, 8.4, 13.48], [-3.65, 4.55, 13.48], [-3.4, 11.07, 14.31], [-7.73, 6.39, 14.54], [0.68, 9.63, 15.14], [-2.29, 8.32, 15.74], [-4.76, 6.26, 15.98], [-2.67, 3.85, 16.81], [-1.3, 11.55, 16.81], [-3.4, 13.96, 17.64], [1.8, 8.32, 17.88], [-3.4, 9.63, 18.48], [-3.65, 6.39, 19.08], [0.68, 11.07, 19.31], [-2.29, 12.25, 20.14], [-0.93, 8.4, 20.14], [-6.13, 7.22, 20.98], [-2.29, 2.54, 21.21], [-4.76, 13.48, 21.81], [-5.01, 4.47, 22.41], [-2.04, 10.11, 22.65], [0.06, 7.7, 23.48], [4.14, 7.7, 23.48], [2.04, 10.11, 24.31], [-3.64, 12.19, 24.5], [-6.06, 5.75, 25.23], [-0.93, 10.17, 25.79], [-10.14, 7.25, 25.97], [3.06, 8.4, 26.74], [-3.73, 4.61, 27.17], [-3.47, 11.13, 27.48], [-7.73, 6.3, 27.97], [0.48, 9.55, 28.57], [-2.15, 7.99, 29.23], [-5.19, 7.28, 29.8], [-2.29, 2.36, 30.13], [-1.7, 2.72, 48.58], [2.3, 8.73, 49.19], [2.7, 7.59, 47.16], [-2.29, 4.38, 47.06], [-1.83, 3.09, 45.12], [2.26, 8.85, 45.16], [2.7, 7.59, 43.21], [-2.29, 4.38, 43.21], [-1.84, 3.1, 41.27], [2.25, 8.87, 41.27], [2.7, 7.59, 39.33], [-2.29, 4.38, 39.33], [-1.84, 3.1, 37.4], [2.25, 8.87, 37.4], [2.7, 7.6, 35.49], [-2.27, 4.44, 35.5], [-1.76, 3.19, 33.58], [2.16, 9.1, 33.73], [2.81, 7.86, 31.94], [-2.26, 4.43, 31.65], [-7.15, 6.57, 48.58], [-3.15, 12.58, 49.19], [-2.75, 11.44, 47.16], [-7.74, 8.23, 47.06], [-7.28, 6.94, 45.12], [-3.19, 12.7, 45.16], [-2.75, 11.44, 43.21], [-7.74, 8.23, 43.21], [-7.29, 6.95, 41.27], [-3.2, 12.72, 41.27], [-2.75, 11.44, 39.33], [-7.74, 8.23, 39.33], [-7.29, 6.95, 37.4], [-3.2, 12.72, 37.4], [-2.76, 11.45, 35.44], [-7.75, 8.18, 35.41], [-7.27, 6.92, 33.44], [-3.21, 12.67, 33.44], [-2.94, 11.17, 31.6], [-7.58, 8.22, 31.42], [1.93, 4.0, 48.58], [0.48, 2.31, 49.19], [-10.01, 8.88, 47.16], [1.34, 5.66, 47.06], [1.8, 4.37, 45.12], [0.44, 2.43, 45.16], [-10.01, 8.88, 43.21], [1.34, 5.66, 43.21], [1.79, 4.39, 41.27], [0.43, 2.46, 41.27], [-10.01, 8.88, 39.33], [1.34, 5.66, 39.33], [1.79, 4.39, 37.4], [0.43, 2.46, 37.4], [-9.99, 8.94, 35.39], [1.37, 5.65, 35.43], [1.8, 4.53, 33.37], [0.51, 2.5, 33.36], [-9.93, 8.66, 31.56], [1.48, 5.92, 31.38], [-3.52, 7.85, 48.58], [-4.97, 6.16, 49.19], [-4.56, 5.03, 47.16], [-4.11, 9.51, 47.06], [-3.65, 8.22, 45.12], [-5.0, 6.28, 45.16], [-4.56, 5.03, 43.21], [-4.11, 9.52, 43.21], [-3.66, 8.24, 41.27], [-5.01, 6.31, 41.27], [-4.56, 5.03, 39.33], [-4.11, 9.52, 39.33], [-3.66, 8.24, 37.4], [-5.01, 6.31, 37.4], [-4.59, 4.96, 35.48], [-4.11, 9.5, 35.47], [-3.6, 8.03, 33.68], [-5.04, 6.17, 33.52], [-4.56, 4.84, 31.59], [-4.07, 9.13, 31.75], [-5.33, 12.98, 48.58], [-6.78, 11.3, 49.19], [-6.38, 10.16, 47.16], [-5.92, 14.65, 47.06], [-5.46, 13.36, 45.12], [-6.82, 11.42, 45.16], [-6.38, 10.16, 43.21], [-5.92, 14.65, 43.21], [-5.47, 13.37, 41.27], [-6.83, 11.44, 41.27], [-6.38, 10.16, 39.33], [-5.92, 14.65, 39.33], [-5.47, 13.37, 37.4], [-6.83, 11.44, 37.4], [-6.4, 10.11, 35.5], [-5.91, 14.7, 35.47], [-5.48, 13.33, 33.6], [-6.88, 11.46, 33.64], [-6.19, 10.06, 31.92], [-5.98, 14.57, 31.72], [0.11, 9.13, 48.58], [-1.33, 7.45, 49.19], [-0.93, 6.31, 47.16], [-0.48, 10.8, 47.06], [-0.02, 9.51, 45.12], [-1.37, 7.57, 45.16], [-0.93, 6.31, 43.21], [-0.48, 10.8, 43.21], [-0.02, 9.52, 41.27], [-1.38, 7.59, 41.27], [-0.93, 6.31, 39.33], [-0.48, 10.8, 39.33], [-0.02, 9.52, 37.4], [-1.38, 7.59, 37.4], [-0.88, 6.34, 35.45], [-0.52, 10.76, 35.43], [-0.14, 9.58, 33.38], [-1.31, 7.52, 33.44], [-0.89, 6.44, 31.32], [-0.56, 10.7, 31.26]], "largest_force_eV_per_A": 0.041}, "notes_on_the_results": {"warnings": ["Th₃Sb₄'s bare levels, and so the dipole, are those of its partly filled plane, and may be far from a real surface's. So may the line-up, where the crystals hardly bond.", "The joined cell has rearranged, moving an atom of Sb in Th₃Sb₄ by 1.5 Å, and another search could end elsewhere."]}, "run_times": ["structure search with the learned potential PET-MAD and D3 (218 atoms): 903 s on 16 vCPUs (AMD EPYC).", "r²SCAN+rVV10 potentials and edges of a bulk crystal in our DFT code, 2 runs (2 to 14 atoms): 9 to 12 s each on 16 vCPUs (AMD EPYC).", "HSE06 band edges of a bulk crystal in our DFT code, 2 runs (2 to 14 atoms): 4 to 110 s each on 16 vCPUs (AMD EPYC, Intel Xeon).", "r²SCAN+rVV10 relaxation of a slab in our DFT code, 3 runs (98 to 218 atoms): 142 to 2,557 s each on 16 vCPUs (AMD EPYC, Intel Xeon).", "r²SCAN+rVV10 single point of a slab in our DFT code, 3 runs (98 to 218 atoms): 30 to 242 s each on 16 vCPUs (AMD EPYC)."]}